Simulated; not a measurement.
{"series": "Core-level shifts of the host's atoms around a guest on a site of O next to Zn on a site of In in bixbyite In₂O₃", "what_changes": "the guest and the charge, and with them at times the shape or the kind of site", "about": "These values are gathered from the members' own records, and the series may have further members that aren't given here. A pair of members is compared in the methods that have both. The methods disagree on it if two put it in opposite orders, each by more than any stated margin, and it's otherwise too close to tell if one is within that margin. Signs are counted likewise. A percentage is null where the mean size is within the margin. Agreement between methods doesn't show that they're right.", "quantities": [{"quantity": "the O 1s shift of any O that is bonded to H, or else of the defect's own O, or else of the one whose bonds it changes most, or if our count of bonds finds none, of the one within 5.5 Å that has the largest initial-state shift, against its own site in the perfect crystal (or, if it's on none, the mean of the sites), in eV", "methods_and_checks": ["Each is a ΔSCF shift in VASP, with a whole core hole, on r²SCAN's structure in a cell of 160 sites, and is positive for a higher binding energy. A small v is a vacancy. This method missed its lab check: r²SCAN's shifts of hosts' atoms were a mean 56% off those measured for the same bonds at surfaces, at interfaces and in films, mostly too large at charged defects and too small at neutral ones, and its shifts of guests were 89% off. That of Si–H in silicon had the wrong sign, and no metal's line was checked."], "members": [{"member": "C_O–Zn_In(+3)", "note": "The O is on or near a site of its own, 1.3 Å from the nearest part of the defect, and has 1 C at 1.29 Å and 2 In at 2.28 to 2.35 Å. The site of In that holds Zn is of kind 2 of 2, which has 6 O at 2.13 to 2.23 Å in the perfect crystal.", "r²SCAN": 3.4, "HSE06": 3.43, "PBEsol": 3.21}, {"member": "F_O–Zn_In(0)", "note": "The O is on or near a site of its own, 2.0 Å from the nearest part of the defect, and has 1 Zn at 2.04 Å and 3 In at 2.16 to 2.20 Å. The site of In that holds Zn is of kind 2 of 2, which has 6 O at 2.13 to 2.23 Å in the perfect crystal. Another O's initial-state shift in r²SCAN is the other way, +0.26 eV against this one's -0.28.", "r²SCAN": -0.29, "HSE06": -0.32, "PBEsol": -0.26}], "agreement": {"margin": 0.1, "all methods": {"on_each_member's_sign": {"agree": 2, "disagree": 0}, "on_each_pair's_order": {"agree": 1, "disagree": 0}}, "HSE06 against r²SCAN": {"on_each_member's_sign": {"agree": 2, "disagree": 0}, "on_each_pair's_order": {"agree": 1, "disagree": 0}, "mean_difference": 0.0, "mean_absolute_difference_as_percent_of_the_mean_size": 1.6, "mean_absolute_difference_in_changes_between_members_as_percent_of_their_mean_size": 1.6}, "PBEsol against r²SCAN": {"on_each_member's_sign": {"agree": 2, "disagree": 0}, "on_each_pair's_order": {"agree": 1, "disagree": 0}, "mean_difference": -0.08, "mean_absolute_difference_as_percent_of_the_mean_size": 6.0, "mean_absolute_difference_in_changes_between_members_as_percent_of_their_mean_size": 6.0}}}]}